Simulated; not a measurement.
{"property": "nucleation of a metal on a surface: a small cluster, flat against heaped", "metal": "Ni", "atoms": 5, "substrate": "Si(111), with one CH₃ on each top Si atom", "series": ["Ni clusters on Si(111), with one CH₃ on each top Si atom, by the number of atoms", "Clusters of 5 atoms on Si(111), with one CH₃ on each top Si atom, by the metal", "Clusters of 5 Ni atoms, by the substrate"], "slab": "The slab was cut from the bulk crystal, with 3 bilayers and an H-capped back. The lowest bilayer and its H are held. Its cell has 99 atoms. A cluster on top may be only metastable, and bindings can't be compared between metals here.", "method": "Plane-wave PAW DFT, with a dipole correction, a 2×2 k-mesh and 0.03 eV of Gaussian smearing, from which the energies are extrapolated to none. r²SCAN+rVV10 (cutoff 510 eV) chose the structures. PBEsol (510 eV) and rev-vdW-DF2 (510 eV) relaxed those again wherever they give a value, with no wider search. All are on r²SCAN+rVV10's lattice. In the DFT code each final energy had a search for lower electronic states with collinear spins, which doesn't try every magnetic order. There is no spin–orbit, zero-point or thermal term, and no vibrations were calculated. The free atom is in each method's lowest state, which needn't be the real atom's.", "search": "The learned potentials PET-MAD-S v1.6.0 and PET-OMat-S v1.0.0 (with D3) and a third one relaxed 586 random, grown and altered starts, some of them as deep as the lone adatom, and any that split or came within 4.3 Å of its periodic image was dropped. r²SCAN+rVV10 at 450 eV on a 1×1 k-mesh shifted off Γ began to relax 36 of their low structures, and went on with 17, of which 8 had the full settings. A potential also chose some of the relaxations' steps, but every structure here ends on DFT's own forces (at most 0.06 eV/Å, or 0.08 in the other relaxed methods).", "definitions": "A cluster is heaped if an atom sits on top of others, or stands over 1.2 Å above one and clearly further from the slab, so an upright one counts. Any other is called flat, and can be tilted, puckered or even three-dimensional. Either may be a saddle. One under which a bond of the slab has parted counts apart, as reacted. Reactions, alloying and defects weren't searched for. But for their difference, the energies are of the lower of flat and heaped, and a positive binding is a gain.", "known_errors": "This method missed our own marks against measurements. In r²SCAN+rVV10, dimers' binding on metals had a median error of 47% (0.09 eV; always guessing the measured median gives 34%), too strong in 6 of 14, with the right sign in 10 of 11 changes over 0.1 eV. Lone atoms' binding, nearly all on metals, had a median error of 26% (0.53 eV; always guessing the measured median gives 15%), too strong in 21 of 26, with the right sign in 48 of 62 changes over 0.1 eV. Whether the flat cluster of six is the lower gave the observed wetting in 50 of 59 pairs, and wrongly said 'wets' in 9 and 'does not wet' in 0, while guessing that metals alone are wetted gets 50. No nitride, silica or passivated face was among these. A search of twice the effort from another seed, on 25 random pairs of this sort, ended over 0.1 eV lower for 8 of 129 structures and as much higher for 1 (by at most 1.2 eV, or 11% of that one's binding against free atoms). It found 6 forms that the first hadn't, and missed 3. With a denser mesh (and a metal one layer thicker) or a wider sheet, the binding per atom of 12 clusters of four against free atoms moved by at most 0.09 eV (2%). Heaped less flat moved by at most 0.11 eV (10% of its mean size), but for one case whose new search missed the lowest heap, by 2.0 eV.", "doubts": ["Some of these results are doubtful; see the notes after them."], "note": "Its flat form's atoms differ in height by 1.7 Å, so that form isn't a level layer.", "energies_eV": {"heaped less flat, for the whole cluster (positive if flat is lower)": {"r²SCAN+rVV10": -0.1, "PBEsol": -0.2, "rev-vdW-DF2": -0.13}, "binding per atom, against lone adatoms": {"r²SCAN+rVV10": 0.26, "PBEsol": 0.29, "rev-vdW-DF2": 0.29}, "binding of the last atom, against a lone adatom": {"r²SCAN+rVV10": 0.21, "PBEsol": 0.4, "rev-vdW-DF2": 0.3}, "energy per atom over the bulk metal": {"r²SCAN+rVV10": 0.54, "PBEsol": 0.2, "rev-vdW-DF2": 0.52}, "binding per atom, against free atoms": {"r²SCAN+rVV10": 4.3, "PBEsol": 5.25, "rev-vdW-DF2": 4.36}, "binding against two clusters, of 3 and 2 atoms": {"r²SCAN+rVV10": 0.84, "PBEsol": 0.86, "rev-vdW-DF2": 0.85}}, "agreement_on_the_sign": {"heaped less flat, for the whole cluster (positive if flat is lower)": "all 3 methods agree", "binding per atom, against lone adatoms": "all 3 methods agree"}, "reacted_over_the_lowest_intact_in_r²SCAN+rVV10_eV": 0.21, "structures_in_r²SCAN+rVV10": {"surface_cell_ang": [[11.53, 0.0], [-5.77, 9.99]], "flat": {"shape": "three-dimensional", "raised_atoms": 0, "distances_between_neighbours_ang": [2.55, 2.68, 2.79, 2.87], "each_atom's_nearest_in_the_slab_ang": ["Si 2.24, Si 2.25, Si 2.31, Si 2.36, Si 2.38, Si 2.40", "Si 2.29, Si 2.39, Si 2.43, Si 2.47, Si 2.56", "Si 2.27, Si 2.27, Si 2.30, Si 2.33, Si 2.35, Si 2.37", "Si 2.25, Si 2.29, Si 2.34, Si 2.35, Si 2.35, Si 2.45", "Si 2.30, Si 2.34, Si 2.36, Si 2.37, Si 2.46, Si 2.48"], "heights_over_the_clean_slab's_highest_atom_but_H_ang": [-2.54, -4.11, -2.43, -2.63, -4.03], "largest_move_of_a_slab_atom_but_H_ang": 0.22, "bader_charge_e": -1.6, "atoms'_Hirshfeld_moments_muB": [0.0, 0.0, 0.0, 0.0, 0.0], "moment_of_the_cell_muB": 0.0, "highest_filled_and_lowest_empty_level_on_the_mesh_from_the_vacuum_eV": [-3.22, -2.98], "binding_within_the_cluster_lifted_off_and_frozen_eV": 5.45, "binding_of_that_frozen_cluster_to_the_slab_eV": 15.97, "distance_to_its_periodic_image_ang": 5.7, "atoms_from_its_middle_ang": ["Ni -0.43 2.90 0.61", "Ni -0.63 0.51 -0.96", "Ni -2.36 -0.33 0.71", "Ni 1.41 -0.38 0.52", "Ni 2.01 -2.71 -0.88"], "nearest_slab_atoms_ang": ["Si 1.56 1.90 0.40", "Si -0.48 -1.59 0.49", "Si -2.45 1.92 0.46", "Si -0.27 -1.54 -1.90", "Si 3.53 -1.34 -1.92", "Si -4.35 -1.48 0.49", "Si -0.43 0.75 1.44", "Si 3.49 -1.44 0.47", "Si 1.48 -2.56 1.39", "Si -4.34 0.76 1.35", "Si 1.50 -4.76 -1.91", "Si -0.44 5.26 0.46", "Si -2.42 -2.61 1.35", "Si 1.48 4.13 1.30", "Si -2.30 1.94 -1.91", "Si -2.37 4.13 1.31", "Si 3.43 0.79 1.28", "Si 3.43 -3.59 -2.68", "Si -2.24 -0.32 -2.65", "Si 1.51 -4.74 0.46", "Si 1.51 1.94 -1.95", "Si 1.58 -0.29 -2.68", "Si -0.40 3.09 -2.69", "Si -0.43 -3.71 -2.70", "H -1.89 -1.75 3.63", "H -3.81 -0.04 3.66", "H -1.83 3.26 3.59", "Si -4.18 -1.41 -1.87", "H 0.52 4.04 3.60", "H 2.42 0.71 3.57"]}, "heaped": {"shape": "three-dimensional", "raised_atoms": 1, "distances_between_neighbours_ang": [2.55, 2.67, 2.72, 2.94], "each_atom's_nearest_in_the_slab_ang": ["Si 2.22, Si 2.31, Si 2.32, Si 2.38, Si 2.39", "Si 2.29, Si 2.39, Si 2.46, Si 2.50, Si 2.54, Si 2.58", "Si 2.25, Si 2.31, Si 2.32, Si 2.35, Si 2.42, Si 2.43", "Si 2.22, Si 2.34, Si 2.35, Si 2.38, Si 2.45, Si 2.49", "Si 2.26, Si 2.26, Si 2.33, Si 2.34, Si 2.36, Si 2.37"], "heights_over_the_clean_slab's_highest_atom_but_H_ang": [-2.83, -4.29, -2.7, -4.64, -2.49], "largest_move_of_a_slab_atom_but_H_ang": 0.47, "bader_charge_e": -1.66, "atoms'_Hirshfeld_moments_muB": [0.0, 0.0, 0.0, 0.0, 0.0], "moment_of_the_cell_muB": 0.0, "highest_filled_and_lowest_empty_level_on_the_mesh_from_the_vacuum_eV": [-3.33, -2.9], "binding_within_the_cluster_lifted_off_and_frozen_eV": 5.59, "binding_of_that_frozen_cluster_to_the_slab_eV": 15.93, "distance_to_its_periodic_image_ang": 6.8, "atoms_from_its_middle_ang": ["Ni -1.57 -1.48 0.56", "Ni 0.61 -0.76 -0.90", "Ni 0.27 1.69 0.69", "Ni -1.49 2.20 -1.25", "Ni 2.18 -1.65 0.90"], "nearest_slab_atoms_ang": ["Si -1.55 0.01 -1.57", "Si -1.77 0.73 0.74", "Si 2.29 0.59 0.65", "Si 0.29 -2.86 0.60", "Si 2.40 0.42 -1.70", "Si 0.24 -0.48 1.59", "Si 0.36 4.00 0.78", "Si 4.17 -2.86 0.73", "Si 4.15 -0.58 1.58", "Si 0.32 3.66 -1.55", "Si 0.35 1.32 -2.41", "Si 2.22 -3.91 1.57", "Si -3.39 1.38 -2.43", "Si -3.54 -0.59 1.55", "Si -3.52 -2.85 0.68", "Si -1.59 2.92 1.64", "Si 2.24 2.80 1.57", "Si -3.44 3.65 -1.60", "Si 0.34 -3.07 -1.73", "Si 2.26 -1.86 -2.44", "Si -1.60 -3.93 1.48", "Si -1.56 4.79 -2.43", "Si -1.66 -2.12 -2.47", "H 0.70 -1.55 3.82", "Si -3.54 3.87 0.74", "H 3.22 -0.65 3.89", "H 2.69 -3.08 3.88", "C 0.32 -0.58 3.49"]}, "reacted": {"shape": "three-dimensional", "distances_between_neighbours_ang": [2.58, 2.58, 2.8, 3.1, 3.1], "each_atom's_nearest_in_the_slab_ang": ["Si 2.26, Si 2.30, Si 2.32, Si 2.35, Si 2.38, Si 2.45", "Si 2.23, Si 2.30, Si 2.37, Si 2.42", "Si 2.23, Si 2.30, Si 2.37, Si 2.43", "Si 2.26, Si 2.31, Si 2.31, Si 2.35, Si 2.38, Si 2.39", "Si 2.27, Si 2.30, Si 2.31, Si 2.35, Si 2.38, Si 2.45"], "heights_over_the_clean_slab's_highest_atom_but_H_ang": [-2.61, -4.54, -4.54, -3.83, -2.62], "slab_bonds_parted": {"Si–Si": 1}, "largest_move_of_a_slab_atom_but_H_ang": 1.08, "bader_charge_e": -1.76, "atoms'_Hirshfeld_moments_muB": [0.0, 0.0, 0.0, 0.0, 0.0], "moment_of_the_cell_muB": 0.0, "highest_filled_and_lowest_empty_level_on_the_mesh_from_the_vacuum_eV": [-3.33, -3.13], "distance_to_its_periodic_image_ang": 7.6, "atoms_from_its_middle_ang": ["Ni 1.12 1.48 1.02", "Ni -0.54 1.93 -0.91", "Ni -1.94 -0.50 -0.91", "Ni 2.08 -1.20 -0.20", "Ni -0.73 -1.71 1.01"], "nearest_slab_atoms_ang": ["Si 0.26 -0.15 -1.04", "Si -0.94 0.55 1.04", "Si -2.36 1.37 -2.19", "Si 1.13 -0.66 1.87", "Si 1.23 -3.02 0.94", "Si 3.23 0.44 0.94", "Si -2.68 -2.95 0.95", "Si 1.22 3.80 0.95", "Si 1.39 1.57 -2.23", "Si -0.66 -1.99 -2.23", "Si 3.20 -1.85 -2.20", "Si -2.71 -0.73 1.89", "Si -0.71 2.73 1.89", "Si 1.28 -3.08 -1.44", "Si 3.31 0.44 -1.43", "Si 3.14 2.65 1.76", "Si -0.73 -4.05 1.75", "Si -4.35 0.33 -1.36", "Si -2.46 3.61 -1.35", "Si -2.64 -2.97 -1.40", "Si 1.25 3.78 -1.40", "Si -4.52 -1.86 -2.20", "Si -0.65 4.85 -2.20", "Si -4.55 0.39 0.99", "Si -2.61 3.76 0.99", "H -1.63 -0.78 4.13", "H 2.64 1.77 4.04"]}}, "lone_adatom": {"binding_against_the_free_atom_eV": {"r²SCAN+rVV10": 4.04, "PBEsol": 4.96, "rev-vdW-DF2": 4.07}, "in_r²SCAN+rVV10": {"each_atom's_nearest_in_the_slab_ang": ["Si 2.28, Si 2.28, Si 2.28, Si 2.36, Si 2.36, Si 2.36"], "heights_over_the_clean_slab's_highest_atom_but_H_ang": [-2.61], "largest_move_of_a_slab_atom_but_H_ang": 0.06, "bader_charge_e": -0.28, "atoms'_Hirshfeld_moments_muB": [0.0], "moment_of_the_cell_muB": 0.0, "highest_filled_and_lowest_empty_level_on_the_mesh_from_the_vacuum_eV": [-3.67, -2.8]}}, "free_atom's_unpaired_electrons": {"r²SCAN+rVV10": 2.0, "PBEsol": 2.0, "rev-vdW-DF2": 2.0, "HSE06+D3(BJ)": 2.0}, "bulk_metal_cohesive_energy_eV": {"r²SCAN+rVV10": 4.85, "PBEsol": 5.46, "rev-vdW-DF2": 4.88}, "clean_slab_in_r²SCAN+rVV10": {"band_edges_from_the_vacuum_on_a_3x3_mesh_through_Gamma_eV": [-3.96, -2.72]}, "other_runs": "Those of the lone adatom, the clean slab and the other references are in this pair's record of two atoms, and each smaller cluster's in its own.", "notes_on_the_results": {"doubts": ["The lone adatom lies 2.6 Å below the slab's highest atom but H, and so in the surface or a hollow of it.", "An atom of the flat cluster of 4 lies 4.1 Å below the slab's highest atom but H, and so in the surface or a hollow of it.", "An atom of the heaped cluster of 4 lies 5.0 Å below the slab's highest atom but H, and so in the surface or a hollow of it.", "An atom of the flat cluster lies 4.1 Å below the slab's highest atom but H, and so in the surface or a hollow of it.", "An atom of the heaped cluster lies 4.6 Å below the slab's highest atom but H, and so in the surface or a hollow of it.", "The cluster that the energies use lies wholly beneath the slab's top layer, so they say nothing of how the metal binds to this surface or wets it.", "With 5 Ni a learned potential gave a lower structure that came too near its periodic image, such as an endless chain, so a larger cell may hold a lower and longer shape.", "The program questioned the state or energy of the free atom in rev-vdW-DF2 (unconfirmed_state)."]}, "run_times": ["relaxations with a learned potential, and not DFT, 4 runs (104 atoms): 1 to 33 s each on one shared H100.", "search for a cluster's structures on the learned potential PET-MAD-S v1.6.0 (104 atoms): 1,123 s on 8 vCPUs (AMD EPYC).", "search for a cluster's structures on the learned potential PET-OMat-S v1.0.0 (104 atoms): 1,066 s on 8 vCPUs (AMD EPYC).", "r²SCAN+rVV10 points of a first look at a cluster (first steps chosen on PET-MAD-S v1.6.0, corrected to them), in the DFT code, 11 runs (104 atoms): 81 to 245 s each on 8 vCPUs (AMD EPYC, Intel Xeon).", "r²SCAN+rVV10 points of a first look at a cluster (first steps chosen on PET-OMat-S v1.0.0, corrected to them), in the DFT code, 12 runs (104 atoms): 81 to 322 s each on 8 vCPUs (AMD EPYC, Intel Xeon).", "r²SCAN+rVV10 points of a first look at a cluster, in the DFT code, 3 runs (104 atoms): 181 to 203 s each on 8 vCPUs (AMD EPYC 9755, Intel Xeon).", "r²SCAN+rVV10 points that relax a cluster (first steps chosen on PET-MAD-S v1.6.0, corrected to them), in the DFT code, 7 runs (104 atoms): 27 to 92 s each on 8 vCPUs (AMD EPYC, AMD EPYC 9755).", "r²SCAN+rVV10 points that relax a cluster (first steps chosen on PET-OMat-S v1.0.0, corrected to them), in the DFT code, 6 runs (104 atoms): 34 to 174 s each on 8 vCPUs (AMD EPYC, Intel Xeon).", "r²SCAN+rVV10 points that relax a cluster, with the search for lower states (first steps chosen on PET-MAD-S v1.6.0, corrected to them), in the DFT code, 4 runs (104 atoms): 349 to 664 s each on 16 vCPUs (AMD EPYC, Intel Xeon).", "r²SCAN+rVV10 points that relax a cluster, with the search for lower states (first steps chosen on PET-OMat-S v1.0.0, corrected to them), in the DFT code, 3 runs (104 atoms): 282 to 598 s each on 16 vCPUs (AMD EPYC, Intel Xeon).", "search for a cluster's structures at the lone adatom's depth, on the learned potential PET-MAD-S v1.6.0, 2 runs (104 atoms): 105 to 180 s each on 16 vCPUs (AMD EPYC, Intel Xeon).", "search for a cluster's structures at the lone adatom's depth, on the learned potential PET-OMat-S v1.0.0, 2 runs (104 atoms): 129 to 165 s each on 16 vCPUs (AMD EPYC, Intel Xeon).", "r²SCAN+rVV10 points of a first look at a cluster (first steps chosen on PET-MAD-S v1.6.0, corrected to them), in the DFT code, 5 runs (104 atoms): 19 to 33 s each on one H100.", "r²SCAN+rVV10 points of a first look at a cluster (first steps chosen on PET-OMat-S v1.0.0, corrected to them), in the DFT code, 5 runs (104 atoms): 19 to 39 s each on one H100.", "r²SCAN+rVV10 points that relax a cluster (first steps chosen on PET-MAD-S v1.6.0, corrected to them), in the DFT code, 2 runs (104 atoms): 28 to 31 s each on one H100.", "r²SCAN+rVV10 points that relax a cluster (first steps chosen on PET-OMat-S v1.0.0, corrected to them), in the DFT code, 2 runs (104 atoms): 28 to 42 s each on one H100.", "r²SCAN+rVV10 points that relax a cluster, with the search for lower states (first steps chosen on PET-MAD-S v1.6.0, corrected to them), in the DFT code (104 atoms): 66 s on one H100.", "PBEsol points that relax a cluster, with the search for lower states (first steps chosen on PET-MAD-S v1.6.0, corrected to them), in the DFT code (104 atoms): 181 s on 16 vCPUs (AMD EPYC).", "rev-vdW-DF2 points that relax a cluster, with the search for lower states (first steps chosen on PET-MAD-S v1.6.0, corrected to them), in the DFT code (104 atoms): 284 s on 16 vCPUs (Intel Xeon).", "r²SCAN+rVV10 single points of a cluster lifted off its slab, with the search for lower states, in the DFT code (5 atoms): 2,282 s on 8 vCPUs (AMD EPYC).", "PBEsol points that relax a cluster, with the search for lower states (first steps chosen on PET-MAD-S v1.6.0, corrected to them), in the DFT code (104 atoms): 32 s on one H100.", "rev-vdW-DF2 points that relax a cluster, with the search for lower states (first steps chosen on PET-MAD-S v1.6.0, corrected to them), in the DFT code (104 atoms): 27 s on one H100.", "r²SCAN+rVV10 single points of a cluster lifted off its slab, with the search for lower states, in the DFT code (5 atoms): 55 s on one H100."]}